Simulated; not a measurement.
{"formula": "Sr5Pt19", "space_group": "R-3m", "property": "orbital make-up of the electronic states", "method": {"name": "r²SCAN, with Löwdin's projections of the states", "program": "our DFT code", "known_error": "In our tests on 61 crystals, our DFT code and VASP agreed within 0.05 eV on a centre and 1 point on a share nine times in ten, but another choice of orbitals often changes a share by 10 to 60% of itself, and typically moves a centre by 0.1 eV, or by 0.3 for an early metal's d and 0.7 for a metal's p."}, "notes": ["Our DFT code projects the states on free atoms' orbitals, made orthogonal by Löwdin's method, and our own script averages over energy, so counts and shares are approximate.", "A shell's centre is the mean energy of the middle 80% of its filled states, over all its element's atoms, and its marks are the means around their 10% and 90% points. Its count includes its share of the bonds, so a formally empty shell has one too.", "Energies are from the Fermi level, and states are counted down to −12 eV. A shell may have gaps between its marks, so its centre is a mean and needn't be a level. Weight in a distant band can pull a mark far out, and the centre too.", "Densities of states are of both spins, and are converged to about 5%, except beside narrow peaks and in dips. Those at the Fermi level are averaged over about 0.1 eV, so beside a steep edge they take in its tail.", "The rest of the states lies in shells that aren't named, such as most elements' outer s, or in no orbital, as between the atoms. Most metals' empty p shells aren't projected on, so their neighbours' counts and shares take in part of that weight.", "The empty d shell of Sr is projected on for the shares, and not for the counts.", "The d shell of Sr is wide enough to take in part of the neighbours' states, so its weight at the Fermi level can be too high.", "These states are calculated without spin–orbit coupling, which would split Pt 5d."], "structure": {"cell": {"a": 5.47, "c": 52.758}, "sites": [["Sr", "3a", 0, 0, 0], ["Sr", "6c", 0, 0, 0.079], ["Sr", "6c", 0, 0, 0.1531], ["Pt", "3b", 0, 0, 0.5], ["Pt", "6c", 0, 0, 0.2502], ["Pt", "6c", 0, 0, 0.3331], ["Pt", "6c", 0, 0, 0.4156], ["Pt", "18h", 0.1657, 0.8343, 0.2091], ["Pt", "18h", 0.1665, 0.8335, 0.2921]], "relaxed_in": "r²SCAN", "starting_structure": "a guess, made by putting other elements into another crystal's structure, and relaxing or resizing it with learned potentials"}, "values": {"filled_shells": {"Pt 5d": {"electrons_per_atom": 9.1, "centre_eV": -3.13, "lower_mark_eV": -5.4, "upper_mark_eV": -1.0}}, "states_at_the_fermi_level_per_eV_per_atom": 0.56, "mean_states_per_eV_per_atom_in_ranges_from_the_fermi_level": {"−1.5 to 0 eV": 1.07, "−0.3 to 0 eV": 0.56, "0 to 0.3 eV": 0.6, "0 to 1.5 eV": 0.43}, "shares_at_the_fermi_level_percent": {"Pt 5d": 82, "Sr 4d": 5, "the rest": 14}, "states_at_the_fermi_level_per_eV_per_atom_of_its_element": {"Sr 4d": 0.12, "Pt 5d": 0.58}}, "ground_state": {"method": "r²SCAN", "program": "our DFT code", "energy_above_hull_meV_per_atom": 2, "magnetic_order": "none"}, "notes_on_the_results": {"notes": ["Within 1.5 eV of the Fermi level the density of states, per eV and atom and averaged over about 0.1 eV, is highest (1.83) at −1.35 eV. Within 1.5 eV of the Fermi level it is lowest (0.22) at +1.10 eV."]}, "run_times": {"this_property": ["Our DFT code, r²SCAN single point with density of states, 2 runs (24 atoms, 8×8×8 k-mesh, 14×14×14 k-mesh for the density of states): 5.1 to 5.2 min each on 16 vCPUs (Intel Xeon).", "Of these, the runs added for the analysis of the shells (methods run: r²SCAN) used 82 vCPU-minutes.", "Of these, the runs added for the analysis of the Fermi level (methods run: r²SCAN) used 81 vCPU-minutes.", "A calculation may also rest on runs that weren't added for it."]}}